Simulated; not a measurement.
{"property": "how strain changes a point defect's energies", "host": "zinc-blende AlAs", "formula": "AlAs", "defect": "Si on a site of Al paired with a vacancy of As", "symbol": "Si_Al–v_As", "method": "Plane-wave PAW DFT, in a supercell of 256 sites with one k-point away from Γ, Gaussian smearing of 0.01 eV and no symmetry, at 0 K and without vibrations, dispersion or spin–orbit coupling. Each charge starts from its own lowest site, structure and spin, which a search of many sites, rebonded shapes and random moves had found in r²SCAN and HSE06, without strain and with an older build. Other low shapes or spins were tried again here, and any that came lower was taken. HSE06 relaxed the atoms to 0.005 eV/Å without strain, and to 0.01 at each strain of the series. DD-r²SCAN and r²SCAN each moved the atoms again, without strain. Each method has its own lattice and elastic constants, and its cutoff's middle is 390 eV in HSE06, 450 eV in DD-r²SCAN and 450 eV in r²SCAN. DD-r²SCAN is a dielectric-dependent global hybrid on r²SCAN, whose 12.1% of exact exchange is the inverse of r²SCAN's optical permittivity. G₀W₀ gives only the slope of the host's gap, on r²SCAN's orbitals and lattice and among 6×6×6 k-points. Each relaxed cell was searched for lower electronic states, with an open shell's net spin held. A strained one starts from the unstrained structure and magnetic order, so another form may come lower under strain. Dipoles come from the stress less the perfect supercell's, averaged over the defect's own symmetry. Charged formation energies have Kumagai and Oba's correction, with r²SCAN's static permittivity and its slope in the strain. Their dipoles take the band edge's own slope, in place of the program's estimated offset.", "known_error": "Against measurements, and as a share of their mean size, HSE06 missed the volumes of 12 dopants in Si, Ge, GaAs and diamond by 20% on average, the pressure shifts of 16 levels in Si, Ge, GaAs and InP by 19%, and the traceless dipoles of 6 defects in Si and diamond by 26%, with every clear sign right. Most of those levels' shifts are largely the band's own. No other host was checked, and so no oxide or nitride.", "definitions": "Strain and stress are positive in tension. The conventional cell's a lies along x and its b in the plane of x and y, and tensors are listed as xx, yy, zz, yz, xz and xy. The elastic dipole is minus the formation energy's slope in the strain, with the atoms' chemical potentials fixed. The relaxation volume is that energy's slope in the pressure, where 1 Å³ is 6.24 meV/GPa. It's the crystal's change of volume at a fixed number of sites. An atom's listed neighbours are only its nearest, and may leave out bonds that are over about a tenth longer. So these volumes and the series leave out the new site that a vacancy's atom may take elsewhere, which its formation volume and enthalpy would include. A charged defect's values depend on where its electrons go, and have the Fermi level tied to the valence band's top unless they name the conduction band. Where a strain splits either edge, dipoles and slopes take its mean, while the series takes the highest valence state and the lowest conduction one. Under biaxial strain the crystal is a film on the named plane with a free face, and under uniaxial stress a bar along the named direction with free sides, both by linear elasticity. Slopes are for the printed orientation under each equivalent plane or direction. The series takes at each sign the one that lowers the energy most, as if the defect could turn. Each charge is oriented and turned by itself, so the difference of two charges' printed slopes needn't be a level's.", "notes": ["At the charge +2: In the search this pair lay above its separated parts at every Fermi level, so it isn't bound, and would last only while they can't move.", "At a biaxial strain of -2% in HSE06, the charge +2 may have changed its form, as an atom moved 0.56 Å and its energy is 18 meV higher than the stresses account for.", "At a biaxial strain of -2% in HSE06, the charge 0 may have changed its form, as an atom moved 0.54 Å.", "At a biaxial strain of -1% in HSE06, the charge 0 may have changed its form, as an atom moved 0.48 Å.", "At a uniaxial strain of -1% in HSE06, the charge 0 may have changed its form, as an atom moved 0.66 Å and its energy is 22 meV lower than the stresses account for.", "At a biaxial strain of -2% in HSE06, the charge -1 may have changed its form, as an atom moved 0.47 Å."], "host_crystal": {"space_group": "F-43m", "a_b_c_Å": {"HSE06": [5.683, 5.683, 5.683], "DD-r²SCAN": [5.668, 5.668, 5.668], "r²SCAN": [5.679, 5.679, 5.679]}, "volume_per_atom_Å3": {"HSE06": 22.94, "DD-r²SCAN": 22.76, "r²SCAN": 22.89}, "bulk_modulus_GPa": {"HSE06": 76, "DD-r²SCAN": 78, "r²SCAN": 76}, "elastic_constants_in_HSE06_GPa": {"C11": 116, "C12": 55, "C44": 57}, "band_gap_eV": {"HSE06": 2.09, "DD-r²SCAN": 2.34, "r²SCAN": 1.81}, "gap_under_pressure_meV_per_GPa": {"HSE06": -21.4, "DD-r²SCAN": -18.2, "r²SCAN": -19.6, "G₀W₀": -13.2}, "dipole_to_add_per_unit_charge_for_the_conduction_band_in_HSE06_eV": [-1.6, -1.6, -1.6, 0.0, 0.0, 0.0]}, "states": [{"charge": 2, "net_spin_μB": 0, "structure_in_HSE06": {"point_group_within_0.04_Å": "3m", "in_words": "One Si has 3 As at 2.45 Å, and lies 0.32 Å from a site of Al, which in the perfect crystal has 4 neighbours at a mean 2.46 Å. A site of As, which in the perfect crystal has 4 neighbours at a mean 2.46 Å, is empty, with 1 Si at 2.14 Å and 3 Al at 2.87 Å from its middle. The host's other largest moves are Al by 0.41 Å, Al by 0.41 Å and Al by 0.41 Å.", "nearest_atoms_Å": ["Si -0.62 0.62 -0.62", "As -2.15 -0.53 -2.15", "As 0.53 2.15 -2.15", "As -2.15 2.15 0.53", "Al -1.06 -2.26 2.26", "Al 2.26 1.06 2.26", "Al 2.26 -2.26 -1.06"]}, "Bader_charges_and_volumes_in_HSE06": "Si +0.60 e and 28.1 Å³; the perfect host's Al +2.07 e and 7.4 Å³; the perfect host's As -2.07 e and 38.5 Å³", "elastic_dipole_eV": {"HSE06": [0.0, 0.0, 0.0, -0.2, 0.2, -0.2], "DD-r²SCAN": [-0.3, -0.3, -0.3, -0.1, 0.1, -0.1], "r²SCAN": [-0.2, -0.2, -0.2, -0.1, 0.1, -0.1]}, "relaxation_volume_Å3": {"HSE06": 0.0, "DD-r²SCAN": -0.6, "r²SCAN": -0.5}, "relaxation_volume_with_the_Fermi_level_at_the_conduction_band_Å3": {"HSE06": -6.8, "DD-r²SCAN": -6.4, "r²SCAN": -6.8}, "slopes_of_the_formation_energy": {"meV_per_%_of_biaxial_strain": {"(0 0 1), (0 1 0), (1 0 0)": {"HSE06": 0, "DD-r²SCAN": 3, "r²SCAN": 3}}, "meV_per_%_of_strain_under_uniaxial_stress": {"[1 1 0], [1 0 -1], [0 1 1]": {"HSE06": 2, "DD-r²SCAN": 3, "r²SCAN": 2}, "[1 -1 0], [0 1 -1], [1 0 1]": {"HSE06": -2, "DD-r²SCAN": 0, "r²SCAN": 0}}}}, {"charge": 0, "net_spin_μB": 0, "structure_in_HSE06": {"point_group_within_0.04_Å": "3m", "in_words": "One Si has 3 As at 2.45 Å, and lies 0.19 Å from a site of Al, which in the perfect crystal has 4 neighbours at a mean 2.46 Å. A site of As, which in the perfect crystal has 4 neighbours at a mean 2.46 Å, is empty, with 3 Al at 2.11 to 2.12 Å and 1 Si at 2.27 Å from its middle. The host's other largest moves are Al by 0.40 Å, Al by 0.39 Å and Al by 0.39 Å.", "nearest_atoms_Å": ["Si -0.66 -0.66 0.66", "Al 1.94 -0.42 -1.94", "Al -0.42 1.95 -1.95", "Al 1.95 1.94 0.42", "As 0.53 -2.17 2.17", "As -2.17 -2.17 -0.53", "As -2.17 0.53 2.17"]}, "Bader_charges_and_volumes_in_HSE06": "Si +0.61 e and 22.5 Å³", "elastic_dipole_eV": {"HSE06": [-11.3, -11.3, -11.3, -5.8, -5.8, 5.8], "DD-r²SCAN": [-11.0, -11.0, -11.0, -6.0, -6.0, 6.0], "r²SCAN": [-10.6, -10.6, -10.6, -5.8, -5.8, 5.8]}, "relaxation_volume_Å3": {"HSE06": -24.0, "DD-r²SCAN": -22.5, "r²SCAN": -22.4}, "slopes_of_the_formation_energy": {"meV_per_%_of_biaxial_strain": {"(0 0 1), (0 1 0), (1 0 0)": {"HSE06": 119, "DD-r²SCAN": 115, "r²SCAN": 111}}, "meV_per_%_of_strain_under_uniaxial_stress": {"[1 1 0], [1 0 -1], [0 1 -1]": {"HSE06": -2, "DD-r²SCAN": -4, "r²SCAN": -4}, "[1 -1 0], [0 1 1], [1 0 1]": {"HSE06": 118, "DD-r²SCAN": 117, "r²SCAN": 114}}}}, {"charge": -1, "net_spin_μB": 1, "structure_in_HSE06": {"point_group_within_0.04_Å": "m", "in_words": "One Si has 3 As at 2.45 to 2.48 Å, and lies 0.26 Å from a site of Al, which in the perfect crystal has 4 neighbours at a mean 2.46 Å. A site of As, which in the perfect crystal has 4 neighbours at a mean 2.46 Å, is empty, with 1 Al at 1.57 Å, 2 Al at 2.17 Å and 1 Si at 2.23 Å from its middle. The host's other largest moves are Al by 0.92 Å, Al by 0.38 Å and Al by 0.38 Å. The largest moments, in μB, are 0.19 on Al, 0.19 on Al and 0.15 on Al.", "nearest_atoms_Å": ["Si -0.69 -0.62 0.62", "Al -0.06 1.59 -1.59", "Al 1.87 2.06 0.50", "Al 1.87 -0.50 -2.06", "As -2.15 0.53 2.21", "As -2.15 -2.21 -0.53", "As 0.56 -2.14 2.14"]}, "Bader_charges_and_volumes_in_HSE06": "Si +0.59 e and 21.6 Å³", "elastic_dipole_eV": {"HSE06": [-13.6, -12.3, -12.3, 0.7, -7.2, 7.2], "DD-r²SCAN": [-12.5, -13.3, -13.3, 2.3, -7.5, 7.5], "r²SCAN": [-12.1, -13.0, -13.0, 2.5, -7.3, 7.3]}, "relaxation_volume_Å3": {"HSE06": -27.0, "DD-r²SCAN": -26.7, "r²SCAN": -27.0}, "relaxation_volume_with_the_Fermi_level_at_the_conduction_band_Å3": {"HSE06": -23.5, "DD-r²SCAN": -23.8, "r²SCAN": -23.8}, "slopes_of_the_formation_energy": {"meV_per_%_of_biaxial_strain": {"(0 0 1), (0 1 0)": {"HSE06": 142, "DD-r²SCAN": 131, "r²SCAN": 128}, "(1 0 0)": {"HSE06": 117, "DD-r²SCAN": 147, "r²SCAN": 146}}, "meV_per_%_of_strain_under_uniaxial_stress": {"[1 1 0], [1 0 -1]": {"HSE06": -5, "DD-r²SCAN": -12, "r²SCAN": -11}, "[1 -1 0], [1 0 1]": {"HSE06": 143, "DD-r²SCAN": 141, "r²SCAN": 137}, "[0 1 1]": {"HSE06": 50, "DD-r²SCAN": 49, "r²SCAN": 47}, "[0 1 -1]": {"HSE06": 64, "DD-r²SCAN": 96, "r²SCAN": 97}}}}], "levels": [{"transition": "(+2/0)", "above_the_valence_band_eV": {"HSE06": 0.92, "DD-r²SCAN": 1.02, "r²SCAN": 0.7}, "growth_of_its_distance_from_the_valence_band_meV_per_GPa": {"HSE06": -75, "DD-r²SCAN": -68, "r²SCAN": -68}, "growth_of_its_distance_from_the_conduction_band_meV_per_GPa": {"HSE06": 53, "DD-r²SCAN": 50, "r²SCAN": 49}}, {"transition": "(0/-1)", "above_the_valence_band_eV": {"HSE06": 1.59, "DD-r²SCAN": 1.66, "r²SCAN": 1.33}, "growth_of_its_distance_from_the_valence_band_meV_per_GPa": {"HSE06": -19, "DD-r²SCAN": -26, "r²SCAN": -28}, "growth_of_its_distance_from_the_conduction_band_meV_per_GPa": {"HSE06": -3, "DD-r²SCAN": 8, "r²SCAN": 9}}], "agreement_of_the_methods": "Each of the defect's volumes and slopes has 3 methods. Of the 16 that aren't close to zero, they differ on the sign of 1 (the shift of (0/-1) from the conduction band), and their range is a median 8% of the largest size. They agree on the order of the charges' volumes.", "series_in_HSE06": {"hydrostatic_pressure": {"volume_change_%": [-1.5, 0.0, 1.5], "pressure_GPa": [1.17, 0.0, -1.1], "band_gap_eV": [2.066, 2.091, 2.114], "charge_+2": {"change_in_formation_energy_meV": [-6, 0, -8], "the_same_at_the_conduction_band_meV": [-56, 0, 38], "mean_distance_from_Si_to_its_3_nearest_As_Å": [2.442, 2.454, 2.466], "mean_distance_from_an_empty_site_of_As_to_its_neighbours_Å": [2.631, 2.685, 2.734]}, "charge_0": {"change_in_formation_energy_meV": [-182, 0, 158], "mean_distance_from_Si_to_its_3_nearest_As_Å": [2.441, 2.454, 2.467], "mean_distance_from_an_empty_site_of_As_to_its_neighbours_Å": [2.117, 2.155, 2.196]}, "charge_-1": {"change_in_formation_energy_meV": [-209, 0, 179], "mean_distance_from_Si_to_its_3_nearest_As_Å": [2.443, 2.46, 2.472], "mean_distance_from_an_empty_site_of_As_to_its_neighbours_Å": [1.984, 2.036, 2.069]}, "(+2/0)_above_the_valence_band_eV": [0.831, 0.918, 1.001], "(0/-1)_above_the_valence_band_eV": [1.561, 1.589, 1.61]}, "biaxial_strain_on_(0 0 1)_unless_another_is_named": {"strain_%": [-2.0, -1.0, 0.0, 1.0, 2.0], "stress_GPa": [-2.53, -1.23, 0.0, 1.15, 2.24], "volume_change_per_unit_strain": 1.05, "band_gap_eV": [1.918, 2.006, 2.091, 1.98, 1.877], "rise_of_the_valence_top_beyond_its_mean_slope_meV": [76, 36, 0, 65, 129], "what_spin–orbit_coupling_would_add_to_that_rise_meV": [1, 0, 0, -27, -43], "charge_+2": {"change_in_formation_energy_meV": [78, 57, 0, 117, 208], "the_same_at_the_conduction_band_meV": [-268, -113, 0, -105, -221], "mean_distance_from_Si_to_its_3_nearest_As_Å": [2.435, 2.446, 2.454, 2.463, 2.472], "mean_distance_from_an_empty_site_of_As_to_its_neighbours_Å": [2.569, 2.647, 2.685, 2.719, 2.753]}, "charge_0": {"change_in_formation_energy_meV": [-604, -242, 0, 98, 166], "mean_distance_from_Si_to_its_3_nearest_As_Å": [2.437, 2.448, 2.454, 2.464, 2.475], "mean_distance_from_an_empty_site_of_As_to_its_neighbours_Å": [2.101, 2.113, 2.155, 2.185, 2.216]}, "charge_-1": {"plane": ["(0 0 1)", "(0 0 1)", null, "(1 0 0)", "(1 0 0)"], "change_in_formation_energy_meV": [-495, -204, 0, 24, 22], "mean_distance_from_Si_to_its_3_nearest_As_Å": [2.465, 2.458, 2.46, 2.471, 2.482], "mean_distance_from_an_empty_site_of_As_to_its_neighbours_Å": [2.033, 2.041, 2.036, 2.069, 2.093]}, "(+2/0)_above_the_valence_band_eV": [0.578, 0.769, 0.918, 0.909, 0.898], "(0/-1)_above_the_valence_band_eV": [1.698, 1.627, 1.589, 1.515, 1.445]}, "uniaxial_stress_along_[1 1 0]_unless_another_is_named": {"strain_%": [-1.0, 0.0, 1.0], "stress_GPa": [-1.19, 0.0, 1.14], "volume_change_per_unit_strain": 0.51, "band_gap_eV": [2.005, 2.091, 2.03], "rise_of_the_valence_top_beyond_its_mean_slope_meV": [62, 0, 31], "what_spin–orbit_coupling_would_add_to_that_rise_meV": [-25, 0, -3], "charge_+2": {"direction": ["[1 1 0]", null, "[1 -1 0]"], "change_in_formation_energy_meV": [117, 0, 53], "the_same_at_the_conduction_band_meV": [-55, 0, -69], "mean_distance_from_Si_to_its_3_nearest_As_Å": [2.449, 2.454, 2.456], "mean_distance_from_an_empty_site_of_As_to_its_neighbours_Å": [2.669, 2.685, 2.704]}, "charge_0": {"direction": ["[1 -1 0]", null, "[1 1 0]"], "change_in_formation_energy_meV": [-163, 0, -11], "mean_distance_from_Si_to_its_3_nearest_As_Å": [2.453, 2.454, 2.457], "mean_distance_from_an_empty_site_of_As_to_its_neighbours_Å": [2.25, 2.155, 2.168]}, "charge_-1": {"direction": ["[1 -1 0]", null, "[1 1 0]"], "change_in_formation_energy_meV": [-214, 0, -42], "mean_distance_from_Si_to_its_3_nearest_As_Å": [2.455, 2.46, 2.461], "mean_distance_from_an_empty_site_of_As_to_its_neighbours_Å": [2.039, 2.036, 2.039]}, "(+2/0)_above_the_valence_band_eV": [0.779, 0.918, 0.887], "(0/-1)_above_the_valence_band_eV": [1.538, 1.589, 1.558]}}, "run_times": ["r²SCAN relaxation and search for lower states of the perfect supercell, in the DFT code (256 atoms): 180 s on 32 vCPUs (AMD EPYC).", "r²SCAN relaxation, in the DFT code, 9 runs (255 atoms): 110 to 2,099 s each on 16 vCPUs (AMD EPYC, AMD EPYC 9755, Intel Xeon).", "HSE06 relaxation and search for lower states of the perfect supercell, in the DFT code (256 atoms): 62 s on one H200.", "HSE06 relaxation and search for lower states, in the DFT code, 4 runs (255 atoms): 69 to 97 s each on one H100.", "HSE06 relaxations and searches for lower states under strain of the perfect supercell, in the DFT code, 3 runs (256 atoms): 112 to 215 s each on one H200.", "HSE06 relaxations and searches for lower states under strain of the perfect supercell, in the DFT code, 2 runs (256 atoms): 128 to 234 s each on one H100.", "HSE06 relaxations and searches for lower states under strain, in the DFT code, 3 runs (255 atoms): 495 to 536 s each on one H100.", "DD-r²SCAN relaxation and search for lower states of the perfect supercell, in the DFT code (256 atoms): 93 s on one H100.", "DD-r²SCAN relaxation and search for lower states, in the DFT code, 3 runs (255 atoms): 90 to 148 s each on one H100.", "r²SCAN relaxation and search for lower states, in the DFT code, 3 runs (255 atoms): 356 to 2,123 s each on 32 vCPUs (AMD EPYC 9755, Intel Xeon)."]}